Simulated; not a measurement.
{"what": "One F atom of 25 eV hits a monolayer of MoS₂, along the normal, as an ion from a plasma would", "aimed_at": "point 1 of an evenly scattered sequence", "series": "Other records change one of the energy, the projectile, the angle, the aim and the surface.", "method": "Born–Oppenheimer dynamics on r²SCAN forces from plane-wave PAW DFT in VASP, at a cutoff of 400 eV, with the PAW files S_GW, Mo_sv_GW and F_GW_new, the Γ point, Gaussian smearing of 0.08 eV and no dipole correction. Our script moved the atoms by velocity Verlet, with a varying time step. The slab was relaxed in r²SCAN, to forces of 0.01 eV/Å, and starts at rest, with no thermal or zero-point motion. The F arrives as a neutral atom with 25 eV far from the surface, and stands for an ion that has been neutralised on its way in. It starts spin-polarised, and the total spin is free to change. Atoms over 7.1 Å to the side of the first contact have a weak friction, which takes up what would have spread sideways, unless the projectile has touched them or they're off their sites. Spin-polarised states are tried as atoms come loose. They're also tried every 70 steps while a bond is broken. From 147 fs on, up to 32 more trials come every four steps while a recoil of B, C, N, O, S, Se, Mo or W that has been torn from its bonds has no moment, or has come back with a high spin (when a lower one is tried), and up to 20 of them every ten steps while a bond is broken and there's no spin. A torn recoil counts as loose. If a trial's state is lower, and the atom or group that gains the moment is loose, that gets the difference back as motion, having been pulled back by too high a state. Otherwise the difference is lost. Whatever comes clear of the slab is taken out of the cell, and its energy is corrected for the rest of its way by calculating it and the slab apart. The run ends 60 fs after the last atom had 1 eV or was on its way out, or at a limit of time or steps. It goes on for up to 510 fs after the hardest collision while a halogen, or a projectile heavier than He, is driven in and most of the energy is potential, since it may then rebound. If a bond has changed, or the slab has gained or lost an atom, it's then relaxed with its back held, which is a sudden quench.", "surface": "The sheet has the bulk crystal's lattice, and hangs free. For this impact it was repeated sideways, to 2.25 times the area. The cell is Mo₃₆S₇₂, over 314 Å², and 3.1 Å thick.", "known_errors": "This is one trajectory, and no yield or mean. The first collision changes smoothly with the aim and the energy, but what leaves and what damage stays can change wholly with a shift of a few tenths of an Å, as a real surface's vibrations would bring. The surface is undamaged, where one under a plasma is soon disordered. The electrons stay in their ground state, so an ion's neutralisation energy and any heating of the electrons are left out. Along the part of its path that lies no more than 1 Å outside the slab, Lindhard and Scharff's formula puts the projectile's loss to them at 2.7 eV (11% of its energy), which is only a rough guide for so slow an atom. The usual cells' sizes and frictions were tested with the learned potential NEP89 and a ZBL repulsion, on 780 impacts of Ar at 25 to 75 eV on 13 surfaces, against cells of about 800 to 1,500 atoms, which for the amorphous ones were wider but no deeper. The projectile's fate was the same in 97%, and the energy that it kept differed by a mean 0.4% of the impact's. Where either cell lost an atom off its top, both lost as many in about 70%. The counts of broken bonds differed by 28% of their mean. The sheet has no substrate, which would stiffen it, and could catch or send back what passes through. This sort of impact hasn't been checked against measurements.", "depths": "Depths count down from the host's top, which is the highest atom of its own elements in the slab at rest, outside any loose molecule, and are negative above that. Bonds are judged by distance.", "first_atoms_near_the_line_of_flight_in_r²SCAN": [{"atom": "S", "depth_Å": 0.0, "off_the_line_by_Å": 1.44, "bonded_to": "3 Mo", "its_shortest_bond_Å": 2.4, "Bader_charge_e": -0.65}, {"atom": "S", "depth_Å": 0.0, "off_the_line_by_Å": 1.89, "bonded_to": "3 Mo", "its_shortest_bond_Å": 2.4, "Bader_charge_e": -0.65}, {"atom": "Mo", "depth_Å": 1.56, "off_the_line_by_Å": 1.42, "bonded_to": "6 S", "its_shortest_bond_Å": 2.4, "Bader_charge_e": 1.29}, {"atom": "Mo", "depth_Å": 1.56, "off_the_line_by_Å": 1.91, "bonded_to": "6 S", "its_shortest_bond_Å": 2.4, "Bader_charge_e": 1.29}], "outcome_in_r²SCAN": "The F goes right through the slab, and keeps 14.40 eV (57.6% of its energy). Nothing else leaves within 290 fs. No bond is left broken or new.", "the_trajectory_in_r²SCAN": {"fs": 290, "steps": 170, "its_closest_approaches_Å": {"Mo": 1.71, "S": 1.41}, "what_came_clear": [{"what": "F", "through": "the back", "clear_after_fs": 73, "kinetic_energy_far_away_eV": 14.4, "degrees_from_the_normal": 9, "turned_by_degrees": 9, "cost_of_the_rest_of_its_way_when_taken_out_eV": 0.44}], "greatest_kinetic_energy_of_one_of_the_slab's_atoms_eV": {"S": {"in_the_trajectory": 1.78, "from_a_head-on_collision_of_two_free_atoms": 23.36}, "Mo": {"in_the_trajectory": 0.88, "from_a_head-on_collision_of_two_free_atoms": 13.8}}, "where_the_energy_is_at_the_end_eV": {"the_motion_of_all_that_left": 14.4, "the_motion_of_all_that_stayed": 6.26, "potential_energy": 3.9, "taken_up_by_friction": 0.43, "lost_by_the_total's_error": 0.01}, "some_steps": {"columns": ["fs", "the projectile's depth, Å", "its kinetic energy, eV", "its nearest atom, Å", "the slab's kinetic energy, eV", "the potential energy, eV"], "rows": [[0.6, -2.91, 25.45, "S 3.24", 0.0, -0.46], [4.5, -2.28, 25.67, "S 2.69", 0.0, -0.68], [8.4, -1.65, 25.85, "S 2.18", 0.0, -0.89], [12.3, -1.02, 25.01, "S 1.74", 0.01, -0.08], [16.3, -0.39, 21.14, "S 1.45", 0.09, 3.74], [20.8, 0.23, 17.95, "S 1.49", 1.0, 6.02], [25.6, 0.85, 17.26, "Mo 1.72", 2.47, 5.25], [34.8, 2.01, 16.83, "Mo 1.83", 3.31, 4.85], [45.3, 3.21, 13.6, "S 1.52", 4.31, 7.1], [60.6, 5.08, 15.28, "S 2.45", 3.22, 6.51], [70.8, 6.32, 14.86, "S 3.35", 2.89, 7.27], [112.2, null, null, null, 5.79, 4.83], [281.6, null, null, null, 6.12, 4.09]]}}, "the_hardest_collision": {"about": "The step with the greatest force on the projectile, before anything had left. Its potential energy counts from the slab at rest and the projectile far away, and is a single point in each method on r²SCAN's structures.", "fs": 25.6, "depth_Å": 0.85, "nearest_atom": "Mo", "distance_Å": 1.72, "r²SCAN_force_eV_per_Å": 12.1, "the_projectile's_kinetic_energy_eV": 17.26, "potential_energy_eV": {"r²SCAN": 5.25, "r²SCAN+rVV10": 5.12, "PBEsol": 4.43, "RPBE": 5.92}, "the_methods'_spread": "1.49 eV, which is 6% of the impact's energy"}, "starting_structure": {"about": "36 atoms at and beneath the first contact, relaxed in r²SCAN. All places are in Cartesian Å, with x and y from the aim, and z from the host's top. The line of flight crosses x = y = 0 at z = 2.00.", "cell": [[-19.039, 0.0, 0.0], [-9.52, -16.488, 0.0], [0.0, 0.0, 17.1]], "r²SCAN_gap_on_these_k-points_eV": 1.78, "atoms": ["S 0.26 -1.41 0.00", "S -1.33 1.34 0.00", "S 1.84 1.34 0.00", "S -2.92 -1.41 0.00", "S 3.43 -1.41 0.00", "S 0.26 4.08 0.00", "S -1.33 -4.16 0.00", "S 1.84 -4.16 0.00", "S -4.50 1.34 0.00", "S -2.92 4.08 0.00", "S 5.02 1.34 0.00", "S 3.43 4.08 0.00", "Mo -1.33 -0.50 -1.56", "Mo 1.84 -0.50 -1.56", "Mo 0.26 2.25 -1.56", "Mo 0.26 -3.25 -1.56", "Mo -2.92 2.25 -1.56", "Mo 3.43 2.25 -1.56", "Mo -2.92 -3.25 -1.56", "Mo -4.50 -0.50 -1.56", "Mo 3.43 -3.25 -1.56", "Mo 5.02 -0.50 -1.56", "Mo -1.33 5.00 -1.56", "Mo 1.84 5.00 -1.56", "S 0.26 -1.41 -3.11", "S -1.33 1.33 -3.11", "S 1.84 1.33 -3.11", "S -2.92 -1.41 -3.11", "S 3.43 -1.41 -3.11", "S 0.26 4.08 -3.11", "S -1.33 -4.16 -3.11", "S 1.84 -4.16 -3.11", "S -4.50 1.33 -3.11", "S -2.92 4.08 -3.11", "S 5.02 1.33 -3.11", "S 3.43 4.08 -3.11"]}, "run_times": ["r²SCAN relaxation in VASP (108 atoms): 1,553 s on 32 vCPUs (AMD EPYC).", "single points of a free atom or molecule in VASP, in several spin states (r²SCAN) (1 atoms): 80 s on 16 vCPUs (AMD EPYC).", "a leg of a r²SCAN trajectory in VASP, 11 runs (109 atoms): 5,706 to 12,936 s each on 32 vCPUs (AMD EPYC, Intel Xeon).", "single points in VASP (r²SCAN, r²SCAN+rVV10, PBEsol, RPBE), 2 runs (108 to 109 atoms): 1,070 to 1,297 s each on 32 vCPUs (AMD EPYC, Intel Xeon).", "single points of a free atom or molecule in VASP, in several spin states (r²SCAN, r²SCAN+rVV10, PBEsol, RPBE) (1 atoms): 267 s on 16 vCPUs (AMD EPYC).", "r²SCAN single point in VASP, with Bader's charges by critic2 (108 atoms): 309 s on 32 vCPUs (AMD EPYC)."]}